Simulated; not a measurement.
{"formula": "Rb3Al2P3", "space_group": "P2_1/m", "property": "effective masses", "method": {"name": "r²SCAN+rVV10 without spin–orbit coupling or phonons, as the bare bands' conductivity masses, averaged over each edge's carriers at 300 K", "program": "The DFT code and BoltzTraP2 26.3.1", "known_error": "In our tests against HSE06 with spin–orbit coupling, r²SCAN's mean masses were 8% off for the electrons of 12 semiconductors and 13% off for the holes of nine, which were mostly too light."}, "notes": ["A carrier's mass is the harmonic mean over directions.", "The distance to the next band is the least at one k-point, among the states within 0.1 eV of the edge.", "Values are capped at 50 mₑ. A heavier mass is only rough, and the interpolation's noise can make it far too light.", "Coordinates of k are in the reciprocal axes of the conventional cell.", "The remaining notes are on the crystal's structure and ground state.", "The gap in r²SCAN+rVV10 is typically 20 to 30% too narrow, by our tests."], "structure": {"cell": {"a": 7.591, "b": 5.818, "c": 10.368, "beta": 109.83}, "sites": [["Rb", "2e", 0.0261, 0.25, 0.1467], ["Rb", "2e", 0.3554, 0.25, 0.9397], ["Rb", "2e", 0.9624, 0.25, 0.5912], ["Al", "4f", 0.4861, 0.4999, 0.3473], ["P", "2e", 0.3247, 0.25, 0.4652], ["P", "2e", 0.6682, 0.25, 0.2666], ["P", "2e", 0.7211, 0.25, 0.814]], "relaxed_in": "r²SCAN+rVV10", "starting_structure": "a guess, made by putting other elements into another crystal's structure, and relaxing or resizing it with learned potentials"}, "values": {"electron_mass_mₑ": 0.7, "electron_masses_by_direction_mₑ": {"at 4° from c": 0.55, "along b": 0.59, "at 4° from the normal to the bc plane": 1.3}, "electron_density_of_states_mass_mₑ": 0.7, "effective_density_of_conduction_states_at_300_K_per_cm3": 1.5e+19, "conduction_bottom_at": "zone-boundary point k = (0.5, 0, 0)", "distance_to_the_next_conduction_band_eV": 0.32, "hole_mass_mₑ": 1.6, "hole_masses_by_direction_mₑ": {"along b": 0.88, "along c": 1.3, "normal to the bc plane": "over 50"}, "hole_density_of_states_mass_mₑ": 2.9, "effective_density_of_valence_states_at_300_K_per_cm3": 1.2e+20, "valence_top_at": "Γ", "distance_to_the_next_valence_band_eV": 0.2}, "ground_state": {"method": "r²SCAN+rVV10", "program": "dft", "energy_above_hull_meV_per_atom": 0, "magnetic_order": "none"}, "notes_on_the_results": {"notes": ["Holes, whose edge lies at Γ: 0.88 mₑ along b, 1.29 along c and 59 normal to the bc plane, with a harmonic mean of 1.56. Their density-of-states mass, with all bands and valleys, is 2.88 mₑ. At the edge's own wavevector, the next band lies 0.34 eV lower. Among the states within 0.1 eV of the edge, that vertical distance falls to about 0.20 eV."]}, "run_times": {"this_property": ["r²SCAN+rVV10 single point with band energies, 6 runs (16 atoms, 24 k-points): from 9 s (bands at 39 k-points) to 26 s (bands at 320 k-points) on 16 vCPUs, summing to 1.7 min.", "r²SCAN+rVV10 single point with band energies (16 atoms, 24 k-points, bands at 1 k-point): 6 s on 4 vCPUs (AMD EPYC).", "BoltzTraP2, band interpolation and Boltzmann transport (16 atoms, 7 bands, 718 irreducible k-points): 18 s on 4 vCPUs (AMD EPYC).", "Together these used 28 vCPU-minutes."]}}